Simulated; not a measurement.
{"title": "Ordered monolayers of R–Si(OH)₃ (R = butyl) on hydroxylated rutile SnO₂(110), with 4.7 terminal OH and 4.7 bridging OH per nm²", "method": "Plane-wave PAW DFT in VASP 6.6.1, at 0 K with no vibrations. rev-vdW-DF2 relaxed the structures, and r²SCAN+rVV10, optB88-vdW and BEEF-vdW are single points on those. The three vdW-DFs use VASP's recommended PAW datasets at 500 eV, and r²SCAN+rVV10 harder ones at 600 eV. The single points have real-space projectors, a dipole correction and on a metal a finer mesh of k-points than the relaxations. Smearing is Gaussian, of 0.15 eV on a metal and otherwise 0.03, and energies are extrapolated to none. At each density, rigid molecules with extended chains were packed from random starts, the learned potential PET-MAD-S with D3 relaxed and varied the best of those, and DFT relaxed the lowest few. The free molecule is the lowest of up to four conformers, with its chain extended. Where a layer seemed to lie too high it had a further start, which was built from a like layer with another tail or on a like face, or came from a longer search on the potential.", "known_errors": "This kind of calculation missed our marks against measured monolayers, each of which was compared at its measured density, or else at the one with the lowest energy per molecule. For 33 layers the change of work function was off by 0.5 to 0.6 eV (69 to 87%, by the functional), mostly too negative, which is about as poor as guessing one value. Only 8 of those were measured from a clean face, and there rev-vdW-DF2 was off by 0.4 eV (56%). The tilts of 22 were off by 23° (109%), mostly too large. The thicknesses of 13 were off by 18%, and the densities of 18 by 19%, both mostly too small. The energies are unchecked. A second, harder search of 55 random layers found a packing over 0.1 eV lower for 3 of them, by up to 0.3 eV (16%). It moved their changes of work function, which depend strongly on the packing, by about 0.14 eV (12%) on average, and by up to 1.6 eV. Finer k-points moved 16 layers' energies by at most 0.02 eV (0.3% on average). The layer is a perfect crystal with at most three molecules in its cell, on a flat face. So small a cell can space the heads unevenly, which overstates a layer's crowding. A real layer has disordered chains, domains and pinholes, and may rebuild the face, as thiolates do on Cu, Ag and Au by binding adatoms. The search started from the stated form of the head, with acidic protons free to move, so another form may be lower. No barrier to forming the layer, or to its falling apart, was calculated. The energies leave out the entropy that a gas loses on binding, and any solvent, so they don't by themselves say which density forms. Its silanols aren't condensed with each other, as a real silane layer's partly are.", "face": {"name": "hydroxylated rutile SnO₂(110), with 4.7 terminal OH and 4.7 bridging OH per nm²", "made": "The slab was cut from the bulk crystal, with 4 trilayers, of which the lowest 2 are held. Water was split on it, at places that were sought with the learned potential PET-MAD and ranked in r²SCAN+rVV10. Its back has the same ending, which is held too. It keeps the lattice constants of r²SCAN+rVV10, and was relaxed again in each layer's own cell.", "caveat": "Binding on this face changes with the number of layers. On the bare slab, split water is bound about 0.1 eV (6%) more weakly than with five or six."}, "molecule": {"formula": "C₄H₁₂O₃Si", "smiles": "O[Si](O)(O)CCCC", "R": "butyl"}, "equation": "O–H* + R–Si(OH)₃ → O–Si(OH)₂R* + H₂O", "notation": "* marks what is on the face, and a negative energy is downhill from the clean face and the gas. A tilt is from the face's normal, and the thickness runs from the clean face's highest atom to each molecule's highest, both other than H, and is averaged over the cell's molecules. The change of work function is that of the vacuum level over the face, against that under the slab. It leaves out band bending.", "layers": [{"molecules_per_nm²": 4.66, "area_per_molecule_Å²": 21.5, "molecules_in_the_cell": 2, "k_points": "3×3", "energy_of_the_equation_per_molecule_eV": {"rev-vdW-DF2": -0.57, "r²SCAN+rVV10": -0.71, "optB88-vdW": -0.79, "BEEF-vdW": -0.05}, "energy_per_area_in_rev-vdW-DF2_eV_per_nm²": -2.7, "change_of_work_function_eV": {"rev-vdW-DF2": 0.09, "r²SCAN+rVV10": 0.16, "optB88-vdW": 0.1, "BEEF-vdW": 0.11}, "tilt_of_each_tail_degrees": [19, 11], "thickness_Å": 6.3, "gauche_bonds_within_the_cell's_tails": 0, "each_molecule's_bonds_to_the_face_Å": ["Si–O 1.72", "Si–O 1.66"], "packings_relaxed_with_the_potential": 80, "DFT's_other_packings_above_it_eV_per_molecule": [0.04, 0.06], "notes_on_the_results": {"doubts": ["One of the face's O has moved by 1.0 Å under the layer, and the values include that change of the face."]}}, {"molecules_per_nm²": 3.11, "area_per_molecule_Å²": 32.2, "molecules_in_the_cell": 2, "k_points": "2×3", "energy_of_the_equation_per_molecule_eV": {"rev-vdW-DF2": -0.75, "r²SCAN+rVV10": -0.82, "optB88-vdW": -0.97, "BEEF-vdW": -0.4}, "energy_per_area_in_rev-vdW-DF2_eV_per_nm²": -2.3, "change_of_work_function_eV": {"rev-vdW-DF2": 0.19, "r²SCAN+rVV10": 0.24, "optB88-vdW": 0.2, "BEEF-vdW": 0.21}, "tilt_of_each_tail_degrees": [65, 64], "thickness_Å": 4.6, "gauche_bonds_within_the_cell's_tails": 0, "each_molecule's_bonds_to_the_face_Å": ["Si–O 1.66", "Si–O 1.66"], "packings_relaxed_with_the_potential": 80, "DFT's_other_packings_above_it_eV_per_molecule": [0.02, 0.05, 0.13]}], "between_the_densities": {"molecules_per_nm²_with_the_lowest_energy_per_molecule": {"rev-vdW-DF2": 3.11, "r²SCAN+rVV10": 3.11, "optB88-vdW": 3.11, "BEEF-vdW": 3.11}, "one_density_is_within_0.05_eV_of_the_lowest_in_every_method": true, "energy_of_each_added_molecule_eV": {"from 3.11 to 4.66 per nm²": {"rev-vdW-DF2": -0.2, "r²SCAN+rVV10": -0.5, "optB88-vdW": -0.4, "BEEF-vdW": 0.6}}, "note": "An added molecule's energy is a small difference between two layers, which magnifies their errors several times."}, "structure_of_one_layer": {"molecules_per_nm²": 4.66, "cell_Å": [[5.242, 3.666, 0.0], [-3.845, 5.499, 0.0], [0.0, 0.0, 42.0]], "atoms_Å": ["O -0.92 6.79 1.44 held", "H -0.40 7.47 1.00 held", "O 3.25 6.51 2.10 held", "H 2.72 7.25 1.69 held", "O 3.20 3.79 3.24 held", "Sn -0.59 3.63 3.46 held", "Sn -1.19 7.28 3.39 held", "O -1.75 5.30 3.63 held", "O 0.80 4.44 4.74 held", "O 2.57 1.90 5.45 held", "Sn 0.71 4.57 6.80 held", "O -1.35 4.72 6.71 held", "O 2.76 4.42 6.85 held", "Sn -2.53 6.41 6.74 held", "O -3.81 5.45 8.05 held", "O -1.93 2.77 8.87", "Sn 2.02 5.50 10.19", "O 3.18 3.81 10.15", "O 0.83 7.17 10.14", "Sn 0.01 -0.01 10.14", "O -1.95 2.77 11.53", "O 0.03 -0.07 12.21", "O -1.35 4.72 13.62", "Sn -1.89 2.71 13.66", "Sn 3.95 2.73 13.55", "O 0.15 2.55 13.42", "O -3.87 5.53 14.85", "H -3.52 5.09 15.77", "O -1.62 2.67 15.72", "O 1.70 8.63 1.44 held", "H -3.02 5.64 1.00 held", "O 0.63 4.68 2.10 held", "H 0.10 5.42 1.69 held", "O 0.58 1.95 3.24 held", "Sn 2.03 5.46 3.46 held", "Sn 1.43 9.11 3.39 held", "O 0.87 7.13 3.63 held", "O 3.42 6.27 4.74 held", "O -0.05 0.07 5.45 held", "Sn -1.91 2.74 6.80 held", "O 1.27 6.56 6.71 held", "O 0.14 2.59 6.85 held", "Sn 0.09 8.24 6.74 held", "O -1.19 7.28 8.05 held", "O 0.68 4.59 8.87", "Sn -0.62 3.66 10.21", "O 0.57 1.98 10.17", "O -1.78 5.35 10.16", "Sn 2.63 1.82 10.14", "O 0.69 4.61 11.50", "O 2.67 1.78 12.25", "O 1.28 6.54 13.72", "Sn 0.73 4.54 13.55", "Sn 1.32 0.89 13.52", "O 2.79 4.40 13.51", "O -1.26 7.39 14.96", "O 0.76 4.26 15.55", "H -0.14 3.94 15.81", "Si -1.57 7.51 16.64", "O -3.17 7.32 16.88", "O -1.06 6.09 17.32", "C -0.73 8.85 17.61", "C -0.27 8.39 19.01", "C -1.44 8.12 19.96", "C -0.98 7.67 21.35", "H -3.91 7.57 16.28", "H -0.07 6.01 17.49", "H 0.09 9.31 17.06", "H -1.49 9.62 17.76", "H 0.37 7.50 18.96", "H 0.36 9.19 19.45", "H -2.11 7.36 19.52", "H -2.05 9.04 20.05", "H -1.83 7.50 22.02", "H -0.41 6.73 21.28", "H -0.33 8.42 21.81", "Si 2.80 6.71 17.11", "O 2.21 8.25 16.97", "O 1.44 5.83 17.29", "C 3.87 6.67 18.63", "C 3.10 7.04 19.91", "C 3.98 7.03 21.16", "C 3.20 7.38 22.42", "H 2.94 8.90 17.24", "H 1.21 5.16 16.50", "H 4.33 5.68 18.74", "H 4.72 7.37 18.49", "H 2.65 8.05 19.80", "H 2.25 6.34 20.05", "H 4.81 7.74 21.02", "H 4.45 6.03 21.26", "H 3.85 7.38 23.31", "H 2.75 8.38 22.34", "H 2.39 6.66 22.60"]}, "run_times": ["rev-vdW-DF2 relaxation of a molecule in VASP, with the learned potential PET-MAD-S choosing the steps, 2 runs (20 atoms): 282 to 337 s each on 32 vCPUs (AMD EPYC).", "single points of a molecule in VASP, in rev-vdW-DF2, optB88-vdW, BEEF-vdW (20 atoms): 287 s on 32 vCPUs (AMD EPYC).", "single points of a molecule in VASP, in r²SCAN+rVV10 (20 atoms): 212 s on 32 vCPUs (Intel Xeon).", "rev-vdW-DF2 relaxation of a molecule in VASP, with the learned potential PET-MAD-S choosing the steps (3 atoms): 206 s on 8 vCPUs (AMD EPYC).", "single points of a molecule in VASP, in rev-vdW-DF2, optB88-vdW, BEEF-vdW (3 atoms): 410 s on 8 vCPUs (AMD EPYC).", "single points of a molecule in VASP, in r²SCAN+rVV10 (3 atoms): 295 s on 8 vCPUs (AMD EPYC).", "search over packings with the learned potential PET-MAD-S and D3, 2 runs (94 to 124 atoms): 463 to 1,053 s each on 32 vCPUs (AMD EPYC, Intel Xeon).", "rev-vdW-DF2 relaxation in VASP, with the learned potential PET-MAD-S choosing the steps, 13 runs (60 to 124 atoms): 429 to 2,041 s each on 32 vCPUs (AMD EPYC, Intel Xeon).", "single points in VASP, in rev-vdW-DF2, optB88-vdW, BEEF-vdW, 4 runs (60 to 124 atoms): 696 to 1,548 s each on 32 vCPUs (AMD EPYC, Intel Xeon).", "single points in VASP, in r²SCAN+rVV10, 4 runs (60 to 124 atoms): 1,301 to 2,219 s each on 32 vCPUs (AMD EPYC, Intel Xeon).", "single points in VASP, in rev-vdW-DF2, with spin, 2 runs (94 to 124 atoms): 665 to 819 s each on 32 vCPUs (AMD EPYC, Intel Xeon)."]}